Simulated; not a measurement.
{"formula": "Ca5Pd4", "space_group": "Pnma", "property": "orbital make-up of the electronic states", "method": {"name": "r²SCAN, with Löwdin's projections of the states", "program": "our DFT code", "known_error": "In our tests on 61 crystals, our DFT code and VASP agreed within 0.05 eV on a centre and 1 point on a share nine times in ten, but another choice of orbitals often changes a share by 10 to 60% of itself, and typically moves a centre by 0.1 eV, or by 0.3 for an early metal's d and 0.7 for a metal's p."}, "notes": ["Our DFT code projects the states on free atoms' orbitals, made orthogonal by Löwdin's method, and our own script averages over energy, so counts and shares are approximate.", "A shell's centre is the mean energy of the middle 80% of its filled states, over all its element's atoms, and its marks are the means around their 10% and 90% points. Its count includes its share of the bonds, so a formally empty shell has one too.", "Energies are from the Fermi level, and states are counted down to −12 eV. A shell may have gaps between its marks, so its centre is a mean and needn't be a level. Weight in a distant band can pull a mark far out, and the centre too.", "Densities of states are of both spins, and are converged to about 5%, except beside narrow peaks and in dips. Those at the Fermi level are averaged over about 0.1 eV, so beside a steep edge they take in its tail.", "The empty d shell of Ca is projected on for the shares, and not for the counts.", "The d shell of Ca is wide enough to take in part of the neighbours' states, so its weight at the Fermi level can be too high."], "caution": "Some of these results are doubtful; see the notes after them.", "structure": {"cell": {"a": 7.537, "b": 14.851, "c": 7.798}, "sites": [["Ca", "4c", 0.1663, 0.25, 0.0103], ["Ca", "8d", 0.0092, 0.5959, 0.68], ["Ca", "8d", 0.1747, 0.621, 0.1696], ["Pd", "4c", 0.0332, 0.25, 0.6091], ["Pd", "4c", 0.285, 0.25, 0.3635], ["Pd", "8d", 0.162, 0.0416, 0.9714]], "relaxed_in": "r²SCAN", "starting_structure": "a guess, made by putting other elements into another crystal's structure, and relaxing or resizing it with learned potentials"}, "values": {"filled_shells": {"Pd 4d": {"electrons_per_atom": 9.7, "centre_eV": -2.77, "lower_mark_eV": -3.5, "upper_mark_eV": -2.1}}, "states_at_the_fermi_level_per_eV_per_atom": 0.36, "mean_states_per_eV_per_atom_in_ranges_from_the_fermi_level": {"−1.5 to 0 eV": 0.39, "−0.3 to 0 eV": 0.37, "0 to 0.3 eV": 0.36, "0 to 1.5 eV": 0.53}, "shares_at_the_fermi_level_percent": {"Ca 3d": 46, "Pd 4d": 9, "the rest": 45}, "states_at_the_fermi_level_per_eV_per_atom_of_its_element": {"Ca 3d": 0.3, "Pd 4d": 0.075}}, "ground_state": {"method": "r²SCAN", "program": "our DFT code", "energy_above_hull_meV_per_atom": 1, "magnetic_order": "none"}, "notes_on_the_results": {"notes": ["Within 1.5 eV of the Fermi level the density of states, per eV and atom and averaged over about 0.1 eV, is highest (0.83) at the upper end of that range. Within 1.5 eV of the Fermi level it is lowest (0.25) at −0.55 eV.", "The rest of the states lies in shells that aren't named, such as most elements' outer s, or in no orbital, as between the atoms. At the Fermi level it is so large that the named shells are a poor description. Most metals' empty p shells aren't projected on, so their neighbours' counts and shares take in part of that weight.", "The remaining notes are on the crystal's structure and ground state.", "Learned potentials relaxed some other structures of this formula and put them higher, and DFT didn't calculate them, so one may still be lower."]}, "run_times": {"this_property": ["Our DFT code, r²SCAN single point with density of states, 2 runs (36 atoms, 75 k-points, 405-point k-mesh for the density of states): 4.3 to 4.6 min each on 16 vCPUs (Intel Xeon).", "Of these, the runs added for the analysis of the shells (methods run: r²SCAN) used 74 vCPU-minutes.", "Of these, the runs added for the analysis of the Fermi level (methods run: r²SCAN) used 68 vCPU-minutes.", "A calculation may also rest on runs that weren't added for it."]}}